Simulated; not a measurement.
{"material": "Fm-3m Li₂O(111) on Pbcn MgNb₂O₆(100)", "family": "junctions of semiconductors and insulators", "design": {"substrate": "MgNb2O6", "film": "Li2O", "fit": 1}, "method": "One abrupt interface between two stoichiometric slabs in vacuum, at 0 K, with the film strained to the substrate. Indices are on the axes of each space group's standard setting. Each crystal was relaxed beforehand in r²SCAN+rVV10 in VASP. The learned potential PET-MAD ranked its faces and endings, and with D3 chose the arrangement, and but for magnetic metals and some other magnets set the film's thinning and inner displacements and each slab's far face, which DFT holds as they are. r²SCAN+rVV10 in our DFT code (PAW, 480 eV, dipole correction) relaxed up to 6 Å on each side of the interface, and the same atoms of each slab alone, for up to three pairs of endings. The values are those of the pair with the highest work of separation less the cost of its two cuts, which is the potential's less what the bare slabs gain in DFT. Band edges are those of the unstrained bulk crystals in HSE06, plus any spin–orbit shift from r²SCAN in VASP, lined up by the atoms' potentials in each slab's middle, and followed to the interface along any field there.", "check_against_measurements": {"summary": "The valence offsets were compared with published measurements on 103 pairs, whatever face was measured, and the conduction offsets on 40, many of them derived from measured gaps. They were 0.91 and 0.93 eV off (root mean square). Half of the valence offsets were within 0.38 eV, but 19 missed by over 1 eV, and the worst by 3.9 eV. Sorted afterwards, those with a face that is said to be made neutral by a partly filled plane, or with a warning of a field, did no better than predicting no change, and those with a gap of over 6 eV were about 1.2 eV off. The work and the dipole are unchecked. About a fifth of the library was added after this comparison: most of its magnets, ordered alloys and semimetals, every crystal of over 24 atoms, and those with Pr, Nd or a noble gas.", "properties": {"valence offset": {"bar": "missed, with a mean error in a change of 0.92 eV, against a bar of 0.35 and 1.76 for predicting no change", "least_change_taken_as_resolved": "0.95 eV"}, "conduction offset": {"bar": "missed, with a mean error in a change of 0.70 eV, against a bar of 0.35 and 1.42 for predicting no change", "least_change_taken_as_resolved": "0.95 eV"}}}, "known_limit": "Our DFT code often warns that a k-mesh, which is shifted off Γ, lacks the crystal's symmetry. For 107 bulk crystals with that warning, the HSE06 gaps were within 0.1 eV of VASP's. Its effect on the slabs is untested.", "warnings": ["Only those faces of MgNb₂O₆ that have small cells were tried, so it may have one of lower energy.", "Nothing tests how far the two crystals would react in time, or whether this interface could be grown. Other faces, endings or oxygen contents can give very different values."], "caution": "Some of these results are doubtful; see the notes after them.", "substrate": {"formula": "MgNb2O6", "space_group": "Pbcn", "lattice_lengths_A": [14.157, 5.684, 5.014], "face": "(100)", "cells_in_the_ending": 1, "outer_planes_before_relaxing": "Mg, O₄ at 1.2 Å, Nb₂ at 2.3 Å (the cut goes through a plane of Mg₂, and leaves it partly filled, with Mg)", "on_the_relaxed_bare_face": "each element's outermost atom lies at a depth of 0.0 Å for Mg, 0.4 Å for O and 1.5 Å for Nb", "hse06_gap_eV": 5.18, "r2scan_rvv10_gap_without_spin_orbit_coupling_eV": 4.09, "spin_orbit_coupling_included": true, "bare_ionisation_energy_eV": 6.73, "bare_electron_affinity_eV": 1.55}, "film": {"formula": "Li2O", "space_group": "Fm-3m", "lattice_lengths_A": [4.565, 4.565, 4.565], "face": "(111)", "cells_in_the_ending": 1, "outer_planes_before_relaxing": "Li, O at 0.7 Å, Li at 1.3 Å, Li at 2.6 Å", "on_the_relaxed_bare_face": "each element's outermost atom lies at a depth of 0.0 Å for Li and 0.6 Å for O", "note": "The lattice lengths are the unstrained crystal's, and the bare levels the strained film's.", "hse06_gap_eV": 6.67, "r2scan_rvv10_gap_without_spin_orbit_coupling_eV": 5.72, "spin_orbit_coupling_included": false, "bare_ionisation_energy_eV": 5.21, "bare_electron_affinity_eV": -1.46}, "fit": "6 cells of Li₂O(111) on 2 of MgNb₂O₆(100), with [1-21] along [010], in 57.0 Å² and 234 atoms; the film is strained by +3.6% and +1.7% in the plane and −1.1% along its normal", "values": {"valence_offset_eV": 1.54, "conduction_offset_eV": 3.03, "work_of_separation_J_per_m2": 1.77, "shortest_distance_across_A": 1.82, "interface_dipole_eV": 0.02, "alignment": "staggered (type II), with the lower conduction edge in MgNb₂O₆ and the higher valence edge in Li₂O"}, "standard_errors": {}, "definitions": {"valence_offset_eV": "The film's valence edge less the substrate's.", "conduction_offset_eV": "The film's conduction edge less the substrate's.", "work_of_separation_J_per_m2": "The energy to part the interface into two relaxed slabs, with the film still strained.", "shortest_distance_across_A": "The shortest distance between an atom of the substrate and one of the film.", "interface_dipole_eV": "How far joining raises the film's levels against the substrate's, from where a common vacuum level puts them."}, "search": ["the learned potential PET-MAD, with D3's dispersion, relaxed 32 placings, and has a work of separation of 1.95 J/m² for this one", "MgNb₂O₆ ends, before relaxing and in one cell of its face, in Mg, O₄ at 1.2 Å, Nb₂ at 2.3 Å (the cut goes through a plane of Mg₂, and leaves it partly filled, with Mg)", "Li₂O ends, before relaxing and in one cell of its face, in Li, O at 0.7 Å, Li at 1.3 Å, Li at 2.6 Å"], "other_endings": [], "bonding": "shortest distance across 1.82 Å (Li–O, the film's atom first); contacts within 1.17 times their covalent radii and 0.7 Å of both atoms' shortest: Li–O 15.8 per nm² at 1.82–2.25 Å, O–Mg 7.0 per nm² at 1.93–2.14 Å, Li–Mg 8.8 per nm² at 2.44–2.62 Å", "structure": {"cell_A": [[0.0, 5.684, 0.0], [-10.029, 0.0, 0.0], [0.0, 0.0, 51.84]], "symbols": "Mg O O O O Nb Nb O O O O Nb Nb O O O O Mg Mg O O O O Nb Nb O O O O Nb Nb O O O O Mg Mg O O O O Nb Nb O O O O Nb Nb O O O O Mg Mg O O O O Nb Nb O O O O Nb Nb O O O O Mg Mg O O O O Nb Nb O O O O Nb Nb O O O O Mg Mg O O O O Nb Nb O O O O Nb Nb O O O O Mg Li O Li Li O Li Li O Li Li O Li Li O Li Li O Li Li O Li Li O Li Li O Li Li O Li Li O Li Li O Li Li O Li Li O Li Li O Li Li O Li Li O Li Li O Li Li O Li Li O Li Li O Li Li O Li Li O Li Li O Li Li O Li Li O Li Li O Li Li O Li Li O Li Li O Li Li O Li Li O Li Li O Li Li O Li Li O Li Li O Li Li O Li Li O Li Li O Li Li O Li Li O Li Li O Li", "substrate_atoms": 108, "positions_from_the_learned_potential_A": [[-1.02, 4.14, 6.78], [-1.82, 2.43, 7.12], [-4.35, 3.43, 7.3], [-4.96, 0.31, 7.34], [-2.35, 5.32, 7.4], [-1.31, 1.19, 8.29], [-3.79, 4.66, 8.46], [-2.96, 0.81, 9.52], [-0.44, 4.96, 9.6], [-0.4, 2.15, 9.74], [-2.89, 3.56, 9.78], [-3.78, 1.8, 10.97], [-1.26, 3.89, 10.98], [-2.15, 2.24, 11.88], [-4.65, 3.44, 11.88], [-4.57, 0.64, 12.11], [-2.07, 5.04, 12.11], [-1.25, 0.94, 13.23], [-3.76, 4.75, 13.23], [-0.44, 5.04, 14.35], [-2.95, 0.64, 14.35], [-2.87, 3.44, 14.57], [-0.36, 2.24, 14.57], [-1.24, 3.89, 15.48], [-3.75, 1.79, 15.48], [-4.61, 3.54, 16.68], [-2.1, 2.14, 16.68], [-2.1, 4.98, 16.85], [-4.61, 0.7, 16.85], [-3.75, 4.64, 18.05], [-1.24, 1.05, 18.05], [-0.36, 5.08, 18.96], [-2.87, 0.6, 18.96], [-2.95, 3.49, 19.19], [-0.44, 2.2, 19.19], [-3.76, 1.9, 20.31], [-1.25, 3.78, 20.31], [-2.07, 2.2, 21.43], [-4.57, 3.49, 21.43], [-4.65, 0.6, 21.65], [-2.15, 5.08, 21.65], [-1.26, 1.05, 22.55], [-3.78, 4.64, 22.56], [-2.9, 0.71, 23.78], [-0.38, 5.02, 23.76], [-0.47, 2.1, 23.98], [-2.93, 3.59, 23.96], [-3.75, 1.79, 25.12], [-1.21, 3.95, 25.15], [-2.4, 2.57, 26.19], [-4.91, 3.23, 26.12], [-4.31, 0.55, 26.33], [-1.9, 5.13, 26.31], [-3.65, 4.45, 26.96], [-6.03, 4.14, 6.78], [-6.83, 2.43, 7.12], [-9.36, 3.43, 7.3], [-9.98, 0.31, 7.34], [-7.37, 5.32, 7.4], [-6.32, 1.19, 8.29], [-8.81, 4.66, 8.46], [-7.97, 0.81, 9.52], [-5.46, 4.96, 9.6], [-5.41, 2.15, 9.74], [-7.9, 3.56, 9.78], [-8.8, 1.8, 10.97], [-6.28, 3.89, 10.98], [-7.16, 2.24, 11.88], [-9.67, 3.44, 11.88], [-9.59, 0.64, 12.11], [-7.08, 5.04, 12.11], [-6.27, 0.94, 13.23], [-8.78, 4.75, 13.23], [-5.46, 5.04, 14.35], [-7.96, 0.64, 14.35], [-7.88, 3.44, 14.57], [-5.37, 2.24, 14.57], [-6.26, 3.89, 15.48], [-8.77, 1.79, 15.48], [-9.63, 3.54, 16.68], [-7.12, 2.14, 16.68], [-7.12, 4.98, 16.85], [-9.63, 0.7, 16.85], [-8.77, 4.64, 18.05], [-6.26, 1.05, 18.05], [-5.37, 5.08, 18.96], [-7.88, 0.6, 18.96], [-7.96, 3.49, 19.19], [-5.46, 2.2, 19.19], [-8.78, 1.9, 20.31], [-6.27, 3.78, 20.31], [-7.08, 2.2, 21.43], [-9.59, 3.49, 21.43], [-9.67, 0.6, 21.65], [-7.16, 5.08, 21.65], [-6.29, 1.05, 22.57], [-8.79, 4.65, 22.54], [-7.91, 0.68, 23.77], [-5.41, 4.96, 23.78], [-5.43, 2.1, 23.96], [-8.0, 3.55, 23.94], [-8.87, 1.69, 25.19], [-6.41, 3.93, 25.1], [-7.33, 2.34, 26.11], [-9.82, 3.24, 26.14], [-9.35, 0.45, 26.36], [-6.85, 5.15, 26.32], [-7.9, 0.25, 27.94], [-4.24, 2.34, 45.06], [-2.57, 1.39, 44.45], [-5.91, 3.28, 43.8], [-2.57, 1.38, 42.51], [-5.91, 3.27, 41.86], [-4.24, 2.32, 41.22], [-5.91, 3.26, 39.93], [-4.24, 2.32, 39.28], [-2.57, 1.37, 38.63], [-4.24, 2.32, 37.32], [-2.57, 1.37, 36.67], [-5.91, 3.26, 36.02], [-2.57, 1.37, 34.71], [-5.91, 3.26, 34.06], [-4.24, 2.32, 33.41], [-5.91, 3.25, 32.08], [-4.24, 2.35, 31.42], [-2.58, 1.3, 30.85], [-3.87, 2.62, 29.49], [-4.24, 4.38, 28.82], [-6.24, 3.23, 27.98], [-7.58, 2.34, 45.06], [-5.91, 1.39, 44.45], [-9.25, 3.28, 43.8], [-5.91, 1.38, 42.51], [-9.25, 3.27, 41.86], [-7.58, 2.32, 41.22], [-9.26, 3.26, 39.93], [-7.58, 2.32, 39.28], [-5.91, 1.37, 38.63], [-7.58, 2.32, 37.32], [-5.91, 1.37, 36.67], [-9.26, 3.26, 36.02], [-5.91, 1.37, 34.71], [-9.26, 3.26, 34.06], [-7.58, 2.32, 33.41], [-9.26, 3.25, 32.13], [-7.57, 2.31, 31.47], [-5.89, 1.41, 30.67], [-7.7, 2.3, 29.52], [-7.68, 4.19, 28.92], [-9.32, 3.23, 28.08], [-5.91, 5.19, 45.06], [-4.24, 4.23, 44.45], [-7.58, 0.44, 43.8], [-4.24, 4.22, 42.51], [-7.58, 0.43, 41.86], [-5.91, 5.16, 41.22], [-7.58, 0.42, 39.93], [-5.91, 5.16, 39.28], [-4.24, 4.21, 38.63], [-5.91, 5.16, 37.32], [-4.24, 4.21, 36.67], [-7.58, 0.42, 36.02], [-4.24, 4.21, 34.71], [-7.58, 0.42, 34.06], [-5.91, 5.16, 33.41], [-7.53, 0.42, 32.11], [-5.9, 5.18, 31.44], [-4.25, 4.33, 30.81], [-5.99, 5.12, 29.44], [-6.15, 1.29, 28.68], [-5.99, 1.16, 26.74], [-0.9, 2.34, 45.06], [-9.25, 1.39, 44.45], [-2.57, 3.28, 43.8], [-9.26, 1.38, 42.51], [-2.56, 3.27, 41.86], [-0.9, 2.32, 41.22], [-2.57, 3.26, 39.93], [-0.9, 2.32, 39.28], [-9.26, 1.37, 38.63], [-0.9, 2.32, 37.32], [-9.26, 1.37, 36.67], [-2.57, 3.26, 36.02], [-9.26, 1.37, 34.71], [-2.57, 3.26, 34.06], [-0.9, 2.32, 33.41], [-2.6, 3.25, 32.11], [-0.89, 2.27, 31.54], [-9.21, 1.3, 30.9], [-0.82, 2.12, 29.65], [-0.86, 4.06, 28.95], [-1.84, 2.73, 27.96], [-9.25, 5.19, 45.06], [-7.58, 4.23, 44.45], [-0.89, 0.44, 43.8], [-7.58, 4.22, 42.51], [-0.89, 0.43, 41.86], [-9.25, 5.16, 41.22], [-0.9, 0.42, 39.93], [-9.26, 5.16, 39.28], [-7.58, 4.21, 38.63], [-9.26, 5.16, 37.32], [-7.58, 4.21, 36.67], [-0.9, 0.42, 36.02], [-7.58, 4.21, 34.71], [-0.9, 0.42, 34.06], [-9.26, 5.16, 33.41], [-0.9, 0.38, 32.12], [-9.26, 5.12, 31.53], [-7.61, 4.21, 30.84], [-9.4, 5.05, 29.64], [-9.25, 1.26, 29.0], [-0.81, 0.16, 27.83], [-2.57, 5.19, 45.06], [-0.9, 4.23, 44.45], [-4.24, 0.44, 43.8], [-0.9, 4.22, 42.51], [-4.24, 0.43, 41.86], [-2.57, 5.16, 41.22], [-4.24, 0.42, 39.93], [-2.57, 5.16, 39.28], [-0.9, 4.21, 38.63], [-2.57, 5.16, 37.32], [-0.9, 4.21, 36.67], [-4.24, 0.42, 36.02], [-0.9, 4.21, 34.71], [-4.24, 0.42, 34.06], [-2.57, 5.16, 33.41], [-4.27, 0.45, 32.11], [-2.58, 5.13, 31.49], [-0.95, 4.1, 30.85], [-2.45, 5.13, 29.45], [-2.55, 1.35, 28.98], [-4.24, 0.68, 28.4]], "relaxed_positions_A": [[-1.02, 4.14, 6.78], [-1.82, 2.43, 7.12], [-4.35, 3.43, 7.3], [-4.96, 0.31, 7.34], [-2.35, 5.32, 7.4], [-1.31, 1.19, 8.29], [-3.79, 4.66, 8.46], [-2.96, 0.81, 9.52], [-0.44, 4.96, 9.6], [-0.4, 2.15, 9.74], [-2.89, 3.56, 9.78], [-3.78, 1.8, 10.97], [-1.26, 3.89, 10.98], [-2.15, 2.24, 11.88], [-4.65, 3.44, 11.88], [-4.57, 0.64, 12.11], [-2.07, 5.04, 12.11], [-1.25, 0.94, 13.23], [-3.76, 4.75, 13.23], [-0.44, 5.04, 14.35], [-2.95, 0.64, 14.35], [-2.87, 3.44, 14.57], [-0.36, 2.24, 14.57], [-1.24, 3.89, 15.48], [-3.75, 1.79, 15.48], [-4.61, 3.54, 16.68], [-2.1, 2.14, 16.68], [-2.1, 4.98, 16.85], [-4.61, 0.7, 16.85], [-3.75, 4.64, 18.05], [-1.24, 1.05, 18.05], [-0.36, 5.08, 18.96], [-2.87, 0.6, 18.96], [-2.95, 3.49, 19.19], [-0.44, 2.2, 19.19], [-3.76, 1.9, 20.31], [-1.25, 3.78, 20.31], [-2.07, 2.2, 21.43], [-4.57, 3.49, 21.43], [-4.65, 0.6, 21.65], [-2.15, 5.08, 21.65], [-1.26, 1.05, 22.56], [-3.77, 4.63, 22.57], [-2.89, 0.7, 23.77], [-0.37, 5.01, 23.77], [-0.44, 2.1, 23.97], [-2.91, 3.58, 23.96], [-3.74, 1.79, 25.12], [-1.19, 3.93, 25.16], [-2.29, 2.45, 26.13], [-4.83, 3.29, 26.08], [-4.34, 0.6, 26.36], [-1.93, 5.06, 26.34], [-3.71, 4.54, 27.03], [-6.03, 4.14, 6.78], [-6.83, 2.43, 7.12], [-9.36, 3.43, 7.3], [-9.98, 0.31, 7.34], [-7.37, 5.32, 7.4], [-6.32, 1.19, 8.29], [-8.81, 4.66, 8.46], [-7.97, 0.81, 9.52], [-5.46, 4.96, 9.6], [-5.41, 2.15, 9.74], [-7.9, 3.56, 9.78], [-8.8, 1.8, 10.97], [-6.28, 3.89, 10.98], [-7.16, 2.24, 11.88], [-9.67, 3.44, 11.88], [-9.59, 0.64, 12.11], [-7.08, 5.04, 12.11], [-6.27, 0.94, 13.23], [-8.78, 4.75, 13.23], [-5.46, 5.04, 14.35], [-7.96, 0.64, 14.35], [-7.88, 3.44, 14.57], [-5.37, 2.24, 14.57], [-6.26, 3.89, 15.48], [-8.77, 1.79, 15.48], [-9.63, 3.54, 16.68], [-7.12, 2.14, 16.68], [-7.12, 4.98, 16.85], [-9.63, 0.7, 16.85], [-8.77, 4.64, 18.05], [-6.26, 1.05, 18.05], [-5.37, 5.08, 18.96], [-7.88, 0.6, 18.96], [-7.96, 3.49, 19.19], [-5.46, 2.2, 19.19], [-8.78, 1.9, 20.31], [-6.27, 3.78, 20.31], [-7.08, 2.2, 21.43], [-9.59, 3.49, 21.43], [-9.67, 0.6, 21.65], [-7.16, 5.08, 21.65], [-6.28, 1.06, 22.57], [-8.78, 4.65, 22.55], [-7.89, 0.68, 23.78], [-5.39, 4.98, 23.78], [-5.42, 2.11, 23.95], [-7.97, 3.55, 23.93], [-8.85, 1.7, 25.18], [-6.39, 3.93, 25.09], [-7.27, 2.33, 26.09], [-9.76, 3.28, 26.13], [-9.36, 0.48, 26.36], [-6.87, 5.12, 26.34], [-7.97, 0.21, 27.98], [-4.29, 2.33, 45.15], [-2.62, 1.37, 44.54], [-5.96, 3.26, 43.89], [-2.62, 1.37, 42.59], [-5.96, 3.26, 41.95], [-4.29, 2.31, 41.31], [-5.96, 3.25, 40.01], [-4.29, 2.3, 39.36], [-2.62, 1.35, 38.71], [-4.29, 2.3, 37.41], [-2.62, 1.35, 36.76], [-5.96, 3.25, 36.1], [-2.62, 1.35, 34.8], [-5.96, 3.25, 34.15], [-4.29, 2.3, 33.5], [-5.96, 3.24, 32.16], [-4.29, 2.34, 31.47], [-2.62, 1.29, 30.92], [-3.86, 2.67, 29.56], [-4.27, 4.41, 28.88], [-6.39, 3.17, 27.98], [-7.63, 2.33, 45.15], [-5.96, 1.37, 44.54], [-9.3, 3.26, 43.89], [-5.96, 1.37, 42.59], [-9.3, 3.26, 41.95], [-7.63, 2.31, 41.31], [-9.3, 3.25, 40.01], [-7.63, 2.3, 39.36], [-5.96, 1.35, 38.71], [-7.63, 2.3, 37.41], [-5.96, 1.35, 36.76], [-9.3, 3.25, 36.1], [-5.96, 1.35, 34.8], [-9.3, 3.25, 34.15], [-7.63, 2.3, 33.5], [-9.31, 3.23, 32.21], [-7.62, 2.29, 31.53], [-5.95, 1.4, 30.73], [-7.77, 2.26, 29.59], [-7.76, 4.16, 28.96], [-9.37, 3.21, 28.13], [-5.96, 5.17, 45.15], [-4.29, 4.22, 44.54], [-7.63, 0.42, 43.89], [-4.29, 4.21, 42.59], [-7.63, 0.41, 41.95], [-5.96, 5.15, 41.31], [-7.63, 0.41, 40.01], [-5.96, 5.14, 39.36], [-4.29, 4.2, 38.71], [-5.96, 5.14, 37.41], [-4.29, 4.2, 36.76], [-7.63, 0.41, 36.1], [-4.29, 4.2, 34.8], [-7.63, 0.41, 34.15], [-5.96, 5.14, 33.5], [-7.58, 0.41, 32.18], [-5.96, 5.17, 31.5], [-4.31, 4.33, 30.89], [-6.03, 5.08, 29.48], [-6.24, 1.26, 28.69], [-6.03, 1.1, 26.78], [-0.95, 2.33, 45.15], [-9.3, 1.37, 44.54], [-2.62, 3.26, 43.89], [-9.3, 1.37, 42.59], [-2.61, 3.26, 41.95], [-0.95, 2.31, 41.31], [-2.62, 3.25, 40.01], [-0.95, 2.3, 39.36], [-9.3, 1.35, 38.71], [-0.95, 2.3, 37.41], [-9.3, 1.35, 36.76], [-2.62, 3.25, 36.1], [-9.3, 1.35, 34.8], [-2.62, 3.25, 34.15], [-0.95, 2.3, 33.5], [-2.64, 3.24, 32.2], [-0.94, 2.25, 31.6], [-9.28, 1.28, 30.97], [-0.87, 2.12, 29.7], [-0.92, 4.05, 28.98], [-1.88, 2.71, 27.96], [-9.3, 5.17, 45.15], [-7.63, 4.22, 44.54], [-0.94, 0.42, 43.89], [-7.63, 4.21, 42.59], [-0.94, 0.41, 41.95], [-9.3, 5.15, 41.31], [-0.95, 0.41, 40.01], [-9.3, 5.14, 39.36], [-7.63, 4.2, 38.71], [-9.3, 5.14, 37.41], [-7.63, 4.2, 36.76], [-0.95, 0.41, 36.1], [-7.63, 4.2, 34.8], [-0.95, 0.41, 34.15], [-9.3, 5.14, 33.5], [-0.95, 0.37, 32.21], [-9.31, 5.1, 31.59], [-7.66, 4.19, 30.9], [-9.46, 5.03, 29.7], [-9.32, 1.24, 29.03], [-0.85, 0.15, 27.87], [-2.62, 5.17, 45.15], [-0.95, 4.22, 44.54], [-4.29, 0.42, 43.89], [-0.95, 4.21, 42.59], [-4.29, 0.41, 41.95], [-2.62, 5.15, 41.31], [-4.29, 0.41, 40.01], [-2.62, 5.14, 39.36], [-0.95, 4.2, 38.71], [-2.62, 5.14, 37.41], [-0.95, 4.2, 36.76], [-4.29, 0.41, 36.1], [-0.95, 4.2, 34.8], [-4.29, 0.41, 34.15], [-2.62, 5.14, 33.5], [-4.32, 0.45, 32.19], [-2.63, 5.12, 31.55], [-1.0, 4.09, 30.92], [-2.49, 5.13, 29.52], [-2.59, 1.35, 29.02], [-4.32, 0.73, 28.49]], "largest_force_eV_per_A": 0.062}, "notes_on_the_results": {"warnings": ["MgNb₂O₆'s bare levels, and so the dipole, are those of its partly filled plane, and may be far from a real surface's. So may the line-up, where the crystals hardly bond.", "The joined cell has rearranged, moving an atom of Mg in MgNb₂O₆ by 1.5 Å and an atom of Li in Li₂O by 2.3 Å, and another search could end elsewhere."]}, "run_times": ["structure search with the learned potential PET-MAD and D3 (234 atoms): 601 s on 16 vCPUs (Intel Xeon).", "r²SCAN+rVV10 potentials and edges of a bulk crystal in our DFT code, 2 runs (3 to 36 atoms): 4 to 7 s each on 16 vCPUs (AMD EPYC).", "HSE06 band edges of a bulk crystal in our DFT code (36 atoms): 15 s on 60 vCPUs (AMD EPYC).", "HSE06 band edges of a bulk crystal in our DFT code (3 atoms): 4 s on 16 vCPUs (AMD EPYC).", "r²SCAN+rVV10 relaxation of a slab in our DFT code, 3 runs (108 to 234 atoms): 55 to 1,898 s each on 16 vCPUs (AMD EPYC).", "r²SCAN+rVV10 single point of a slab in our DFT code, 3 runs (108 to 234 atoms): 38 to 463 s each on 16 vCPUs (AMD EPYC, Intel Xeon)."]}